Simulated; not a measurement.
{"property": "nucleation of a metal on a surface: a small cluster", "metal": "Nb", "atoms": 3, "substrate": "W(110), with half a layer of O in threefold hollows (2×1)", "series": ["Nb clusters on W(110), with half a layer of O in threefold hollows (2×1), by the number of atoms", "Clusters of 3 atoms on W(110), with half a layer of O in threefold hollows (2×1), by the metal", "Clusters of 3 Nb atoms, by the substrate"], "slab": "The slab was cut from the bulk crystal, with 4 atomic layers. The lowest 2 are held at the bulk's places. Its cell has 72 atoms.", "method": "Plane-wave PAW DFT, with a dipole correction, a 3×3 k-mesh and 0.15 eV of Gaussian smearing, from which the energies are extrapolated to none. r²SCAN+rVV10 (cutoff 570 eV) chose the structures. RPBE (510 eV) and PBEsol (510 eV) relaxed those again wherever they give a value, with no wider search. All are on r²SCAN+rVV10's lattice. In the DFT code each final energy had a search for lower electronic states with collinear spins, which doesn't try every magnetic order. There is no spin–orbit, zero-point or thermal term, and no vibrations were calculated. The free atom is in each method's lowest state, which needn't be the real atom's.", "search": "The learned potentials PET-MAD-S v1.6.0 and PET-OMat-S v1.0.0 (with D3) and a third one relaxed 594 random, grown and altered starts, some of them as deep as the lone adatom, and any that split or came within 4.3 Å of its periodic image was dropped. r²SCAN+rVV10 at 450 eV on a 2×2 k-mesh shifted off Γ began to relax 11 of their low structures, and went on with 6, of which 3 had the full settings. A potential also chose some of the relaxations' steps, but every structure here ends on DFT's own forces (at most 0.06 eV/Å, or 0.08 in the other relaxed methods). RPBE's values for the lowest cluster of 2 are from another structure, which another search had chosen, and which is 0.15 eV lower in that method. RPBE's values for the lowest cluster of 3 are from another structure, which another search had chosen, and which is 0.28 eV lower in that method. The lone adatom was relaxed from a structure that another search had found.", "definitions": "On the learned potentials most of this metal's clusters break bonds of this surface, so flat and heaped ones aren't compared. The energies are of the lowest structure that was met by relaxing clusters onto the surface, and include any reaction, so the binding against free atoms is only a lower bound. A positive binding is a gain.", "known_errors": "This method missed our own marks against measurements. In r²SCAN+rVV10, dimers' binding on metals had a median error of 47% (0.09 eV; always guessing the measured median gives 34%), too strong in 6 of 14, with the right sign in 10 of 11 changes over 0.1 eV. Lone atoms' binding, nearly all on metals, had a median error of 26% (0.53 eV; always guessing the measured median gives 15%), too strong in 21 of 26, with the right sign in 48 of 62 changes over 0.1 eV. Whether the flat cluster of six is the lower gave the observed wetting in 50 of 59 pairs, and wrongly said 'wets' in 9 and 'does not wet' in 0, while guessing that metals alone are wetted gets 50. No nitride, silica or passivated face was among these. A search of twice the effort from another seed, on 5 random pairs of this sort, ended over 0.1 eV lower for 3 of 10 structures and as much higher for 1 (by at most 0.6 eV, or 4% of that one's binding against free atoms).", "doubts": ["Some of these results are doubtful; see the notes after them."], "energies_eV": {"binding per atom, against lone adatoms": {"r²SCAN+rVV10": 0.96, "RPBE": 0.93, "PBEsol": 0.98}, "energy per atom over the bulk metal": {"r²SCAN+rVV10": 0.02, "RPBE": -0.09, "PBEsol": 0.1}, "binding per atom, against free atoms": {"r²SCAN+rVV10": 6.75, "RPBE": 6.47, "PBEsol": 7.61}}, "agreement_on_the_sign": {"binding per atom, against lone adatoms": "all 3 methods agree"}, "structures_in_r²SCAN+rVV10": {"surface_cell_ang": [[10.95, 0.0], [-3.65, 10.32]], "lowest": {"shape": "planar", "distances_between_neighbours_ang": [2.91, 2.97, 3.06], "each_atom's_nearest_in_the_slab_ang": ["O 1.88, O 2.10", "O 2.06, O 2.11", "O 2.04, O 2.17"], "heights_over_the_clean_slab's_highest_atom_but_H_ang": [0.99, 0.82, 0.85], "slab_bonds_parted": {"O–W": 5}, "largest_move_of_a_slab_atom_but_H_ang": 2.52, "bader_charge_e": 3.3, "atoms'_Hirshfeld_moments_muB": [0.0, 0.0, 0.0], "moment_of_the_cell_muB": 0.0, "work_function_eV": 4.12, "binding_within_the_cluster_lifted_off_and_frozen_eV": 4.32, "binding_of_that_frozen_cluster_to_the_slab_eV": 15.91, "distance_to_its_periodic_image_ang": 8.0, "atoms_from_its_middle_ang": ["Nb 1.39 -0.92 0.10", "Nb 0.18 1.72 -0.07", "Nb -1.57 -0.80 -0.04"], "nearest_slab_atoms_ang": ["O 3.01 -1.87 0.17", "O -0.15 0.07 1.13", "O 0.02 3.71 -0.74", "O -3.56 -1.36 -0.70", "W -0.59 0.37 -2.11", "W 2.19 0.43 -2.05", "W -2.36 -2.33 -2.09", "W 1.35 2.96 -2.17", "W 0.27 -2.19 -2.02", "W -3.30 0.30 -2.05", "W 3.13 -2.23 -1.77", "W -1.49 2.99 -2.10"]}}, "lone_adatom": {"binding_against_the_free_atom_eV": {"r²SCAN+rVV10": 5.78, "RPBE": 5.54, "PBEsol": 6.63}, "in_r²SCAN+rVV10": {"each_atom's_nearest_in_the_slab_ang": ["O 1.84"], "heights_over_the_clean_slab's_highest_atom_but_H_ang": [0.84], "slab_bonds_parted": {"O–W": 2}, "largest_move_of_a_slab_atom_but_H_ang": 1.63, "bader_charge_e": 1.24, "atoms'_Hirshfeld_moments_muB": [0.0], "moment_of_the_cell_muB": 0.0, "work_function_eV": 4.56}}, "free_atom's_unpaired_electrons": {"r²SCAN+rVV10": 5.0, "RPBE": 5.0, "PBEsol": 5.0}, "bulk_metal_cohesive_energy_eV": {"r²SCAN+rVV10": 6.76, "RPBE": 6.39, "PBEsol": 7.7}, "clean_slab_in_r²SCAN+rVV10": {"work_function_eV": 5.13}, "other_runs": "Those of the lone adatom, the clean slab and the other references are in this pair's record of two atoms, and each smaller cluster's in its own.", "notes_on_the_results": {"doubts": ["On the learned potentials, bonds of the slab parted under 100% of the clusters of four that were let down on it. Such structures are many, so a lower one may well have been missed, for the lone adatom too.", "The program questioned the state or energy of the free atom in PBEsol (fractionally_occupied_shell)."]}, "run_times": ["relaxations with a learned potential, and not DFT, 2 runs (75 atoms): 15 to 18 s each on one shared H100.", "search for a cluster's structures on the learned potential PET-MAD-S v1.6.0 (75 atoms): 779 s on 8 vCPUs (AMD EPYC).", "search for a cluster's structures on the learned potential PET-OMat-S v1.0.0 (75 atoms): 750 s on 8 vCPUs (AMD EPYC).", "r²SCAN+rVV10 points of a first look at a cluster, in the DFT code, 5 runs (75 atoms): 11 to 19 s each on one H100.", "r²SCAN+rVV10 points of a first look at a cluster (first steps chosen on PET-MAD-S v1.6.0, corrected to them), in the DFT code, 4 runs (75 atoms): 20 to 28 s each on one H100.", "r²SCAN+rVV10 points of a first look at a cluster (first steps chosen on PET-OMat-S v1.0.0, corrected to them), in the DFT code, 2 runs (75 atoms): 17 to 18 s each on one H100.", "r²SCAN+rVV10 points that relax a cluster (first steps chosen on PET-MAD-S v1.6.0, corrected to them), in the DFT code, 3 runs (75 atoms): 15 to 23 s each on one H100.", "r²SCAN+rVV10 points that relax a cluster, with the search for lower states, in the DFT code (75 atoms): 57 s on one H100.", "r²SCAN+rVV10 points that relax a cluster, with the search for lower states (first steps chosen on PET-MAD-S v1.6.0, corrected to them), in the DFT code, 2 runs (75 atoms): 61 to 63 s each on one H100.", "search for a cluster's structures at the lone adatom's depth, on the learned potential PET-MAD-S v1.6.0 (75 atoms): 83 s on 16 vCPUs (Intel Xeon).", "search for a cluster's structures at the lone adatom's depth, on the learned potential PET-OMat-S v1.0.0 (75 atoms): 134 s on 16 vCPUs (AMD EPYC).", "r²SCAN+rVV10 points that relax a cluster (first steps chosen on PET-OMat-S v1.0.0, corrected to them), in the DFT code (75 atoms): 23 s on one H100.", "RPBE points that relax a cluster, with the search for lower states (first steps chosen on PET-MAD-S v1.6.0, corrected to them), in the DFT code (75 atoms): 35 s on one H100.", "PBEsol points that relax a cluster, with the search for lower states (first steps chosen on PET-MAD-S v1.6.0, corrected to them), in the DFT code (75 atoms): 41 s on one H100.", "r²SCAN+rVV10 single points of a cluster lifted off its slab, with the search for lower states, in the DFT code (3 atoms): 29 s on one H100."]}